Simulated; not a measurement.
{"formula": "Pt7AlSi2", "space_group": "I4/mmm", "property": "orbital make-up of the electronic states", "method": {"name": "r²SCAN, with Löwdin's projections of the states", "program": "our DFT code", "known_error": "In our tests on 61 crystals, our DFT code and VASP agreed within 0.05 eV on a centre and 1 point on a share nine times in ten, but another choice of orbitals often changes a share by 10 to 60% of itself, and typically moves a centre by 0.1 eV, or by 0.3 for an early metal's d and 0.7 for a metal's p."}, "notes": ["Our DFT code projects the states on free atoms' orbitals, made orthogonal by Löwdin's method, and our own script averages over energy, so counts and shares are approximate.", "A shell's centre is the mean energy of the middle 80% of its filled states, over all its element's atoms, and its marks are the means around their 10% and 90% points. Its count includes its share of the bonds, so a formally empty shell has one too.", "Energies are from the Fermi level, and states are counted down to −12 eV, or −17 for Al 3p and Si 3p. A shell may have gaps between its marks, so its centre is a mean and needn't be a level. Weight in a distant band can pull a mark far out, and the centre too.", "Densities of states are of both spins, and are converged to about 5%, except beside narrow peaks and in dips. Those at the Fermi level are averaged over about 0.1 eV, so beside a steep edge they take in its tail.", "The rest of the states lies in shells that aren't named, such as most elements' outer s, or in no orbital, as between the atoms. Most metals' empty p shells aren't projected on, so their neighbours' counts and shares take in part of that weight.", "These states are calculated without spin–orbit coupling, which would split Pt 5d."], "structure": {"cell": {"a": 3.955, "c": 19.4}, "sites": [["Pt", "2a", 0, 0, 0], ["Pt", "4d", 0, 0.5, 0.25], ["Pt", "8g", 0, 0.5, 0.1009], ["Al", "2b", 0, 0, 0.5], ["Si", "4e", 0, 0, 0.1734]], "relaxed_in": "r²SCAN", "starting_structure": "a guess, made by putting other elements into another crystal's structure, and relaxing or resizing it with learned potentials"}, "values": {"filled_shells": {"Pt 5d": {"electrons_per_atom": 9.0, "centre_eV": -3.83, "lower_mark_eV": -6.5, "upper_mark_eV": -1.4}, "Al 3p": {"electrons_per_atom": 2.1, "centre_eV": -4.8, "lower_mark_eV": -7.8, "upper_mark_eV": -1.4}, "Si 3p": {"electrons_per_atom": 2.8, "centre_eV": -5.47, "lower_mark_eV": -7.8, "upper_mark_eV": -1.5}}, "states_at_the_fermi_level_per_eV_per_atom": 0.34, "mean_states_per_eV_per_atom_in_ranges_from_the_fermi_level": {"−1.5 to 0 eV": 0.51, "−0.3 to 0 eV": 0.4, "0 to 0.3 eV": 0.28, "0 to 1.5 eV": 0.29}, "shares_at_the_fermi_level_percent": {"Pt 5d": 61, "Si 3p": 12, "Al 3p": 5, "the rest": 22}, "states_at_the_fermi_level_per_eV_per_atom_of_its_element": {"Pt 5d": 0.3, "Al 3p": 0.17, "Si 3p": 0.21}}, "ground_state": {"method": "r²SCAN", "program": "our DFT code", "energy_above_hull_meV_per_atom": 10, "magnetic_order": "none"}, "notes_on_the_results": {"notes": ["Within 1.5 eV of the Fermi level the density of states, per eV and atom and averaged over about 0.1 eV, is highest (0.98) at the lower end of that range. Within 1.5 eV of the Fermi level it is lowest (0.20) at +0.75 eV."]}, "run_times": {"this_property": ["Our DFT code, r²SCAN single point with density of states (10 atoms, 9×9×9 k-mesh, 17×17×17 k-mesh for the density of states): 25 s on 16 vCPUs (AMD EPYC)."]}}